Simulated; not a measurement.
{"reaction": "NiCl2 + SiHCl3 → NiH(SiCl3)Cl2", "what": "Oxidative addition in the gas: the metal inserts into the Si–H bond of SiHCl3.", "about": "One reaction of two uncharged molecules in the gas. The first is a precursor for atomic layer or chemical vapour deposition, a fragment of one or the product of its earlier exchanges, and the other a co-reactant, etchant, by-product or radical that it may meet. Such reactions run where doses overlap, and are only analogues of those on a surface. The reaction was listed by rule, so the same pair may react faster in another way, and its molecules may never have been made. Each is taken as a monomer, though some, such as BH3 and many of Al's, dimerise. Formulas show which atoms are joined, and no multiple bonds.", "method": {"program": "PySCF 2.15.1, in Gaussian basis sets with density fitting. Elements beyond Kr have scalar-relativistic core potentials, and lighter ones no relativity.", "search": "The learned potential OrbMol-v2 searched each molecule's shapes, conformers and spins. It sought the path from random guesses with the bonds half made, and by drawing the free molecules together, and followed each saddle down on both sides. Isomers of one complex are taken to interconvert freely.", "structures": "The lowest few forms of each molecule and the lowest path's saddles were relaxed in ωB97X-D3(BJ), in def2-TZVP with def2-SVP on C and H. So were that path's intermediates, and the reactants' complex and the deepest one where the potential binds them by over 34 kJ/mol, in one whole spin. That functional also gave the harmonic vibrations (by finite differences), the dipoles, the Mayer bond orders and the Hirshfeld charges, whose free atoms are spherical, spin-restricted Hartree–Fock ones.", "energies": "Single points on those structures in def2-TZVPD, with no counterpoise correction. ωB97M-V is the main method, and each molecule has the spin that is lowest in it. Open shells are unrestricted, and so is a singlet saddle, pair's complex or molecule with a partly filled d shell, where ωB97X-D3(BJ) finds that lower. Those states were tested for stability only in that functional, from which the others start. The d⁰ molecules of Cr, Ru and Os were tested too, unless a doubt says otherwise, but are taken as open shells only where all four functionals prefer that by 8 kJ/mol or more, since exact exchange favours it. Other singlet molecules are restricted and untested. r²SCAN has no exact exchange, and usually puts barriers too low. Spin–orbit coupling is left out, but for the levels of free O, OH and halogen atoms, which are from separate first-order PBE0 runs in our DFT code.", "CCSD(T)": "On restricted Hartree–Fock orbitals with a frozen core, in def2-TZVPP, plus MP2's change on going to def2-QZVPP. It isn't extrapolated to a complete basis. Transition metals' outer s and p shells, and the d shells of Ga to Br and In to I, are correlated in these valence bases with no counterpoise correction, which overbinds their saddles and complexes (by up to 26 kJ/mol, or 39%, in a few tests in MP2).", "thermal_terms": "Ideal gases at 1 bar, of rigid rotors with unscaled harmonic vibrations, each in one conformer. The entropy of modes under about 100 cm⁻¹ is damped by Grimme's formula. All the methods share these terms.", "rates": "Transition-state theory from the free reactants over each saddle, with Eckart's tunnelling. That is in series with their meeting, as hard spheres 5 Å across, and with the products' parting, by detailed balance with such a meeting (or for a single product, with its falling apart at kT/h). They're forward rates, in the limit of high pressure, with any complex in a steady state. An error of 10 kJ/mol changes one eightfold at 300 °C. The shared entropies' error can be tenfold too, and isn't in the spread."}, "known_errors": ["Against measurements on small molecules, ωB97M-V missed three of our five marks. Its reaction enthalpies are off by 7 kJ/mol on average (8%) in 27 cases with no transition metal, which passed, and by 20 (24%) in 14 with one, which missed. Its 16 rates of abstraction are off threefold on average, which passed. Its 12 other rates are off twentyfold, and their changes between like cases by 106%, which missed. The worst are its only two of transition metals: Ti(NMe2)4 with NH3 is ten million times too slow, for no known reason, and Fe(CO)4 with H2, which changes spin, 20,000 times too fast. Its 20 activation energies are off by 7 kJ/mol (42%), which missed. In that order CCSD(T), which lacks that Ti case, is off by 6%, 16%, elevenfold, eightfold and 21%. Four more cases have no calculated rate. Nearly all the rates are of silanes and germanes, and none is of Mo, W, Ru, Rh or Ir, nor of an exchange between centres, a silylation, an addition to an oxo or a transfer of O.", "In 47 random cases with a rate, most of them small, a separate search from other random starts gave one over ten times higher in 1 (2%), by 300,000 times, and over ten times lower in 2.", "DFT refines only the potential's lowest saddle for a stage, unless that fails. "], "caution": "Some of these results are doubtful; see the notes after them.", "molecules": {"NiCl2": {"spin": "triplet", "charges_e": ["Ni +0.41"], "dipole_D": 0.01, "symmetry_number": 2}, "SiHCl3": {"spin": "singlet", "reacting_bonds": ["Si–H 1.47 Å, order 0.94"], "charges_e": ["Si +0.35"], "dipole_D": 0.83, "symmetry_number": 3}, "NiH(SiCl3)Cl2": {"spin": "quintet", "reacting_bonds": ["Ni–Si 2.82 Å, order 0.28", "Ni–H 1.68 Å, order 0.57"], "charges_e": ["Ni +0.25"], "dipole_D": 1.04, "symmetry_number": 1}}, "the_parted_bond_in_the_product": "Si–H 3.70 Å, order 0.00", "reaction_enthalpy_at_298_K_kJ_mol": {"ωB97M-V": 349.9, "PW6B95-D3(BJ)": 321.8, "PBE0-D3(BJ)": 307.0, "r²SCAN-D4": 268.1, "range": "81.8 kJ/mol, 26% of their mean size", "signs": "agree"}, "of_which_zero_point_kJ_mol": -13.0, "reaction_entropy_at_298_K_J_mol_K": -105.2, "ωB97M-V_reaction_free_energy_at_1_bar_kJ_mol": {"100 °C": 390.5, "200 °C": 402.7, "300 °C": 414.9, "400 °C": 426.9}, "paths": [{"whole_spin": "triplet", "tries": 240, "path": "The lowest found. A lower one may exist.", "another_search": "Those tries were in two searches, of which the other found no path.", "stages": [{"saddle_between": "an intermediate with both the old and the new bonds and the product, by descents in DFT", "imaginary_mode_cm-1": "291i", "enthalpy_over_the_free_reactants_at_298_K_kJ_mol": {"ωB97M-V": 231.3, "PW6B95-D3(BJ)": 212.3, "PBE0-D3(BJ)": 202.2, "r²SCAN-D4": 161.6, "CCSD(T)": 202.0, "range": "69.7 kJ/mol, 35% of their mean size", "signs": "agree"}, "of_which_zero_point_kJ_mol": -7.6, "entropy_at_298_K_J_mol_K": -125.3, "parting": ["Si–H 3.27 Å, order 0.00"], "forming": ["Ni–Si 2.79 Å, order 0.24", "Ni–H 1.40 Å, order 0.81"], "charge_on_the_first_reactants_atoms_e": -0.17, "spin_on_them": 1.32, "structure_Å": "Ni 0.00 0.00 0.00; Cl -0.67 0.16 -1.96; Cl 1.15 -0.08 1.72; Cl -4.16 0.67 0.28; Si -2.49 0.09 1.26; H 0.22 1.39 -0.02; Cl -2.15 -1.91 0.93; Cl -2.67 0.45 3.24"}], "lowest_complexes_found": [{"what": "the reactants' complex", "enthalpy_over_the_free_reactants_at_298_K_kJ_mol": {"ωB97M-V": -32.8, "PW6B95-D3(BJ)": -31.7, "PBE0-D3(BJ)": -33.3, "r²SCAN-D4": -30.0, "range": "3.3 kJ/mol, 10% of their mean size", "signs": "agree"}, "entropy_at_298_K_J_mol_K": -126.2, "parting": ["Si–H 1.46 Å, order 0.95"], "forming": ["Ni–Si 3.59 Å, order 0.00", "Ni–H 3.81 Å, order 0.00"], "other_bonds_between_the_two": ["Ni–Cl 2.42 Å, order 0.38"], "charge_on_the_first_reactants_atoms_e": -0.18, "spin_on_them": 1.94}]}, {"whole_spin": "quintet", "tries": 216, "path": "The lowest that one search found, which DFT didn't confirm whole, so it has no rate. A lower one may exist.", "another_search": "Those tries were in two searches, of which the other gave a path that DFT didn't confirm whole.", "stages": [{"no_saddle_in_DFT": "The potential has one between the reactants' complex and an intermediate with both the old and the new bonds. DFT converged one from it, but its descents didn't reach those minima.", "electronic_energy_of_the_potentials_saddle_over_the_free_reactants_kJ_mol": {"ωB97M-V": 489.4, "PW6B95-D3(BJ)": 463.0, "PBE0-D3(BJ)": 447.4, "r²SCAN-D4": 406.7, "range": "82.7 kJ/mol, 18% of their mean size", "signs": "agree"}}, {"no_saddle_in_DFT": "The potential has one between an intermediate with both the old and the new bonds and the product. DFT converged no saddle from it.", "electronic_energy_of_the_potentials_saddle_over_the_free_reactants_kJ_mol": {"ωB97M-V": 439.9, "PW6B95-D3(BJ)": 401.7, "PBE0-D3(BJ)": 391.3, "r²SCAN-D4": 354.3, "range": "85.6 kJ/mol, 22% of their mean size", "signs": "agree"}}]}], "rates": {"whole_spin": "triplet", "°C": [100, 200, 300, 400], "log10_rate_constant_cm3_per_molecule_and_s": {"ωB97M-V": [-61.1, -50.7, -43.8, -39.0], "PW6B95-D3(BJ)": [-57.1, -47.5, -41.3, -36.8], "PBE0-D3(BJ)": [-55.0, -45.9, -39.9, -35.7], "r²SCAN-D4": [-49.6, -41.6, -36.4, -32.7], "range": [11.5, 9.1, 7.4, 6.3]}, "ωB97M-V_log10_chance_per_collision": [-51.5, -41.1, -34.4, -29.6], "ωB97M-V_limited_at_300_°C_by": "the product's own free energy, as it can't fall apart faster than kT/h, so this is only a ceiling", "ωB97M-V_tunnelling_factor_at_the_highest_saddle": [1.0, 1.0, 1.0, 1.0]}, "doubts": ["A single product has to lose its energy in collisions, so at a reactor's low pressure the rate can be far lower, or the product may fall apart in another way.", "Some of these results are doubtful; see the notes after them."], "notes_on_the_results": {"caution": ["No triplet minimum was found for NiH(SiCl3)Cl2. In ωB97X-D3(BJ) every such start rearranged, the best to a form at least 384 kJ/mol lower, in which a new Si–H bond has formed and a ligand has left the Ni. So the values below are for a high-lying quintet, and not for what the pair would really form."], "doubts": ["In ωB97X-D3(BJ) NiH(SiCl3)Cl2 has a triplet form at least 384 kJ/mol lower, in which a new Si–H bond has formed and a ligand has left the Ni, so it may not last.", "In DFT the triplet path stops at an intermediate, and the rest of the way wasn't followed, so a higher saddle may have been missed.", "The rate is the triplet path's, which the products in their lowest spins can reach only by a change of spin. That crossing wasn't calculated, and can make it far slower, unless they can first form in that spin at little cost.", "Only one of the two searches found the lowest saddle, and it found no other near it. So this pair's saddles are easily missed, and a far lower one may exist."]}, "run_times": ["search over shapes, conformers and spins, with the learned potential OrbMol-v2, 3 runs (3 to 8 atoms): 12 to 20 s each on 4 vCPUs (AMD EPYC, Intel Xeon).", "ωB97X-D3(BJ) relaxations and vibrations, and single points in four functionals, in PySCF, 3 runs (3 to 8 atoms): 596 to 16,609 s each on 16 vCPUs (AMD EPYC).", "ωB97X-D3(BJ) relaxations and vibrations, and single points in four functionals, in PySCF (5 atoms): 83 s on 8 vCPUs (Intel Xeon).", "search for a reaction's path, with the learned potential OrbMol-v2, 4 runs (8 atoms): 167 to 250 s each on 16 vCPUs (AMD EPYC, Intel Xeon).", "ωB97X-D3(BJ) relaxation of a complex, its vibrations, and single points in four functionals, in PySCF, 2 runs (8 atoms): 2,762 to 2,974 s each on 8 vCPUs (AMD EPYC, Intel Xeon).", "ωB97X-D3(BJ) saddle search and vibrations, and single points in four functionals, in PySCF, 4 runs (8 atoms): 4,753 to 26,831 s each on 8 vCPUs (AMD EPYC, Intel Xeon).", "CCSD(T) in a triple-zeta basis, and MP2 in that and a quadruple-zeta one, in PySCF, 2 runs (8 atoms): 5,909 to 10,015 s each on 32 vCPUs (AMD EPYC).", "CCSD(T) in a triple-zeta basis, and MP2 in that and a quadruple-zeta one, in PySCF (3 atoms): 410 s on 8 vCPUs (AMD EPYC).", "CCSD(T) in a triple-zeta basis, and MP2 in that and a quadruple-zeta one, in PySCF (5 atoms): 143 s on 4 vCPUs (AMD EPYC)."]}